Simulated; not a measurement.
{"property": "energy of slip along a plane", "host": "InAs", "host_structure": "wurtzite", "slip": "slip by 1/3[-1 2 -1 0] on (1 0 -1 0)", "series": ["The slip by 1/3[-1 2 -1 0] on (1 0 -1 0) in wurtzite crystals", "Slip in wurtzite InAs"], "definition": "It's the generalised stacking-fault energy: the excess over the perfect crystal, for each unit of area, as the crystal above a plane slips on that below. Its highest value is the unstable fault energy, and isn't a dislocation's Peierls barrier. On the straight path the atoms and the cell relax only along the normal. Its second half mirrors its first. On the free path they also relax sideways, at right angles to the vector. No atom relaxes along the vector, and the plane keeps its smallest cell, so a lower route may exist. Where the plane has unlike gaps between its layers of atoms, the curve is for one of them, which the structure shows.", "method": "r²SCAN, with plane waves and PAW, in a leaning periodic cell of 24 atoms with no vacuum, and one slip plane in its 22 Å. The learned potential PET-MAD mapped 165 shifts, up to 1.5 Å to either side of the straight path. Its lowest route gave the free path's starts. The plane waves faded out smoothly about a cutoff of 390 eV, with Gaussian smearing of 0.05 eV, and energies are taken to zero width. It was relaxed on 6×4×1 k-points, and its energy is on 11×7×1 (generalised). The DFT code's search for lower electronic states ran on each final structure, and included magnetic ones. HSE06, PBEsol and LDA repeated the highest points as single points on r²SCAN's structures, at 300, 300 and 300 eV. The structures were scaled by 0.996 for PBEsol and 0.986 for LDA, which brings the pure host to that functional's own volume. HSE06 took the coarser mesh, and its energies add r²SCAN's change from that to the finer one. There is no spin–orbit coupling, and no vibration or temperature. Neighbours are listed out to 3.22 Å, or to 1.22 times the nearest one's distance if that is more.", "known_errors": "The energy of slip hasn't been checked against measurements. Cells half as long again moved six curves' tops by 0.3% on average. A search on a wider grid, with about four times the points, found no lower unbroken path for any of 20 curves drawn at random.", "doubts": ["Some of these results are doubtful; see the notes after them."], "geometry_r2SCAN": {"vector_in_the_printed_cells_ang": [-4.311, 0.0, 0.0], "its_length_ang": 4.311, "gap_between_the_atomic_planes_ang": 2.489}, "straight_path": {"highest_energy_mJ_per_m2": {"r2SCAN": 865, "HSE06": 899, "PBEsol": 753, "LDA": 789}, "agreement": "The methods agree on the sign. They span 146, or 18% of their mean size.", "its_share_of_the_vector": 0.5, "steepest_slope_r2SCAN_GPa": 6.58, "curve_r2SCAN": {"share_of_the_vector": [0.062, 0.125, 0.188, 0.25, 0.312, 0.375, 0.438, 0.5], "energy_mJ_per_m2": [20.1, 80.6, 181, 319, 487, 661, 799, 865], "restoring_stress_GPa": [1.5, 2.99, 4.46, 5.76, 6.53, 6.1, 3.78, 0.0], "expansion_along_the_normal_ang": [0.0, -0.01, -0.01, 0.0, 0.02, 0.05, 0.1, 0.11], "gap_on_the_mesh_eV": [1.09, 1.06, 0.98, 0.9, 0.8, 0.7, 0.63, 0.48], "shortest_distance_across_the_plane_ang": ["As–In 2.65", "In–As 2.66", "As–In 2.69", "In–As 2.74", "In–As 2.82", "In–As 2.94", "In–As 3.10", "As–In 3.28"]}, "at_the_highest_point_r2SCAN": {"on_the_coarser_mesh_mJ_per_m2": 853, "nearest_inequivalent_atoms": [{"element": "In", "height_ang": -1.42, "neighbours_ang": "3 As at 2.668", "bader_charge_e": 0.86}, {"element": "As", "height_ang": -1.16, "neighbours_ang": "1 In at 2.665, 2 In at 2.737", "bader_charge_e": -0.87}, {"element": "As", "height_ang": 0.9, "neighbours_ang": "1 In at 2.665, 2 In at 2.737", "bader_charge_e": -0.87}, {"element": "In", "height_ang": 1.16, "neighbours_ang": "3 As at 2.668", "bader_charge_e": 0.86}, {"element": "In", "height_ang": 2.33, "neighbours_ang": "1 As at 2.655, 1 As at 2.669, 2 As at 2.737", "bader_charge_e": 0.81}, {"element": "As", "height_ang": 2.45, "neighbours_ang": "2 In at 2.653, 2 In at 2.669", "bader_charge_e": -0.79}], "cell_ang": [[4.311, 0.0, 0.0], [0.0, 7.085, 0.0], [-2.155, 0.0, 22.512]], "atoms_ang": ["In 0.000 7.075 1.222", "As 0.000 4.423 1.159", "In 2.155 3.533 2.398", "As 2.155 0.881 2.468", "In 2.155 7.075 4.969", "As 2.155 4.423 4.886", "In 0.000 3.533 6.118", "As 0.000 0.881 6.224", "In 0.000 7.075 8.740", "As 0.000 4.423 8.615", "In 2.155 3.533 9.913", "As 2.155 0.881 10.173", "In 0.000 7.075 12.485", "As 0.000 4.423 12.225", "In 2.155 3.533 13.658", "As 2.155 0.881 13.783", "In 2.155 7.075 16.280", "As 2.155 4.423 16.175", "In 0.000 3.533 17.429", "As 0.000 0.881 17.513", "In 0.000 7.075 20.001", "As 0.000 4.423 19.931", "In 2.155 3.533 21.177", "As 2.155 0.881 21.240"]}}, "free_path": {"highest_energy_mJ_per_m2": {"r2SCAN": 781, "HSE06": 798, "PBEsol": 709, "LDA": 760}, "agreement": "The methods agree on the sign. They span 89, or 12% of their mean size.", "its_share_of_the_vector": 0.5, "curve_r2SCAN": {"share_of_the_vector": [0.062, 0.125, 0.188, 0.25, 0.312, 0.375, 0.438, 0.5, 0.562, 0.625, 0.688, 0.75, 0.812, 0.875, 0.938], "energy_mJ_per_m2": [20.1, 80.4, 180, 316, 477, 637, 743, 781, 743, 637, 477, 316, 180, 80.4, 20.1], "restoring_stress_GPa": [1.5, 2.98, 4.41, 5.62, 6.19, 5.31, 2.27, 0.0, -2.27, -5.31, -6.19, -5.62, -4.41, -2.98, -1.5], "expansion_along_the_normal_ang": [0.0, -0.01, 0.0, 0.01, 0.03, 0.08, 0.18, 0.27, 0.18, 0.08, 0.03, 0.01, 0.0, -0.01, 0.0], "move_to_the_side_ang": [0.0, 0.0, 0.0, 0.0, 0.0, 0.0, 0.02, 0.01, 0.02, 0.0, 0.0, 0.0, 0.0, 0.0, 0.0], "gap_on_the_mesh_eV": [1.09, 1.06, 0.99, 0.9, 0.81, 0.73, 0.74, 0.74, 0.74, 0.73, 0.81, 0.9, 0.99, 1.06, 1.09], "shortest_distance_across_the_plane_ang": ["As–In 2.65", "As–In 2.67", "As–In 2.70", "As–In 2.75", "In–As 2.84", "In–As 3.00", "In–As 3.32", "In–As 3.62", "In–As 3.32", "In–As 3.00", "In–As 2.84", "As–In 2.75", "As–In 2.70", "As–In 2.67", "As–In 2.65"]}, "at_the_highest_point_r2SCAN": {"on_the_coarser_mesh_mJ_per_m2": 771, "nearest_inequivalent_atoms": [{"element": "In", "height_ang": -1.96, "neighbours_ang": "1 As at 2.600, 2 As at 2.652", "bader_charge_e": 0.81}, {"element": "As", "height_ang": -1.37, "neighbours_ang": "1 In at 2.600, 2 In at 2.680", "bader_charge_e": -0.79}, {"element": "As", "height_ang": 0.77, "neighbours_ang": "1 In at 2.599, 2 In at 2.681", "bader_charge_e": -0.79}, {"element": "In", "height_ang": 1.37, "neighbours_ang": "1 As at 2.599, 2 As at 2.651", "bader_charge_e": 0.81}, {"element": "In", "height_ang": 2.22, "neighbours_ang": "1 As at 2.668, 2 As at 2.681, 1 As at 2.709", "bader_charge_e": 0.81}, {"element": "As", "height_ang": 2.36, "neighbours_ang": "2 In at 2.651, 1 In at 2.658, 1 In at 2.709", "bader_charge_e": -0.81}], "cell_ang": [[4.311, 0.0, 0.0], [0.0, 7.085, 0.0], [-2.155, -0.014, 22.668]], "atoms_ang": ["In 0.000 7.113 1.142", "As 0.000 4.460 1.091", "In 2.155 3.566 2.330", "As 2.155 0.915 2.389", "In 2.155 7.120 4.891", "As 2.155 4.465 4.815", "In 0.000 3.573 6.050", "As 0.000 0.915 6.146", "In 0.000 7.179 8.683", "As 0.000 4.472 8.552", "In 2.155 3.284 9.541", "As 2.155 0.753 10.134", "In 0.000 6.813 12.871", "As 0.000 4.283 12.272", "In 2.155 3.622 13.723", "As 2.155 0.916 13.858", "In 2.155 7.101 16.360", "As 2.155 4.443 16.261", "In 0.000 3.563 17.517", "As 0.000 0.909 17.594", "In 0.000 7.094 20.079", "As 0.000 4.443 20.019", "In 2.155 3.557 21.267", "As 2.155 0.904 21.317"]}}, "perfect_crystal_r2SCAN": {"space_group": "P6_3mc (186)", "unstrained_cell_to_which_the_indices_refer": {"a_ang": 4.311, "b_ang": 4.311, "c_ang": 7.084, "alpha": 90.0, "beta": 90.0, "gamma": 120.0}, "bulk_modulus_at_fixed_shape_and_sites_GPa": 57, "unstrained_gap_eV": 0.14, "atoms": [{"element": "In", "neighbours_ang": "3 As at 2.643, 1 As at 2.652", "bader_charge_e": 0.86}, {"element": "As", "neighbours_ang": "3 In at 2.643, 1 In at 2.652", "bader_charge_e": -0.85}]}, "notes_on_the_results": {"doubts": ["In HSE06 the DFT code warned of gap_may_close. That is a numerical caution on a cell with little or no gap, and not a finding."]}, "run_times": ["r²SCAN relaxation of the perfect crystal, in the DFT code (4 atoms): 15 s on 8 vCPUs (AMD EPYC).", "a search of paths of slip on the learned potential PET-MAD (12 atoms): 22 s on 16 vCPUs (AMD EPYC).", "r²SCAN single points of the perfect crystal, in the DFT code (24 atoms): 116 s on 8 vCPUs (Intel Xeon).", "r²SCAN relaxations and single points along a slip, in the DFT code, 3 runs (24 atoms): 296 to 3,797 s each on 16 vCPUs (AMD EPYC, Intel Xeon).", "HSE06 single points on r²SCAN's structures, in the DFT code (24 atoms): 332 s on 16 vCPUs (AMD EPYC).", "PBEsol search for the perfect crystal's volume, in the DFT code (4 atoms): 21 s on 8 vCPUs (Intel Xeon).", "PBEsol single points on r²SCAN's structures, in the DFT code (24 atoms): 199 s on 16 vCPUs (Intel Xeon).", "LDA search for the perfect crystal's volume, in the DFT code (4 atoms): 19 s on 8 vCPUs (Intel Xeon).", "LDA single points on r²SCAN's structures, in the DFT code (24 atoms): 80 s on 16 vCPUs (AMD EPYC)."]}